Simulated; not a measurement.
{"formula": "La21Co8Sn7C12", "space_group": "Fm-3m", "property": "magnetic ground state among collinear orders", "method": {"name": "r²SCAN", "program": "dft", "known_error": "On metals of V to Ni other than oxides and halides in our tests, it told rightly whether a magnet has a net moment or is an antiferromagnet in 82 of 96, made strong magnets' net moments 14% too large on average, and gave moments to 13 of 22 that have no magnetic order. Its competing phases and elements may have used any of our builds. Put on one zero, their energies agreed within 0.13 meV per atom in nine of ten, but about one magnetic run in fifty ended in another state."}, "notes": ["The moments are spins alone, and a site's is that within a sphere whose radius is about 0.4 of its atom's shortest bond.", "The values with spin–orbit coupling rest on a further run, with no atom moved and the spins started along c. All the others leave it out.", "Moments that are too large can reverse the polarisation's sign, as they do in iron.", "In our tests r²SCAN made most magnetic metals' net moments too large, a few by over half. A weak moment can be several times too large, and even a large one may not be real."], "caution": "Some of these results are doubtful; see the notes after them.", "values": {"magnetic_order": "ferromagnetic", "kind_of_order_is_decided_in_this_method": true, "net_moment_μB_per_formula_unit": 4.06, "magnetisation_T": 0.042, "site_moments_μB": {"Co": 0.3}, "spin_polarisation_at_fermi_level_percent": -2, "with_spin_orbit": {"sizes_of_spin_moments_μB": {"Co": 0.33}, "net_spin_moment_μB_per_formula_unit": 3.54}, "without_it_on_the_same_k_points": {"sizes_of_spin_moments_μB": {"Co": 0.34}, "net_spin_moment_μB_per_formula_unit": 3.59}, "list_of_orders": [{"order": "parallel spins", "energy_meV_per_magnetic_atom": 0}, {"order": "spins opposed in none of the Co–Co pairs at 2.66 Å and 1/3 at 6.35 Å", "energy_meV_per_magnetic_atom": 3.7}, {"order": "spins opposed in none of the Co–Co pairs at 2.66 Å and 2/3 at 6.35 Å (0.2 μB on Co)", "energy_meV_per_magnetic_atom": 9.5}, {"order": "spins opposed in 2/3 of the Co–Co pairs at 2.66 Å and 1/3 at 6.35 Å (0.2 μB on Co)", "energy_meV_per_magnetic_atom": 9.9}, {"order": "spins opposed in all of the Co–Co pairs at 2.66 Å and all at 6.35 Å (0.2 μB on only half of the Co)", "energy_meV_per_magnetic_atom": 12.8}]}, "structure": {"cell": {"a": 16.461}, "sites": [["La", "4a", 0, 0, 0], ["La", "32f", 0.1349, 0.1349, 0.1349], ["La", "48i", 0.5, 0.1694, 0.1694], ["Co", "32f", 0.3071, 0.3071, 0.3071], ["Sn", "4b", 0.5, 0.5, 0.5], ["Sn", "24e", 0.2099, 0, 0], ["C", "48g", 0.1137, 0.25, 0.25]], "relaxed_in": "r²SCAN", "starting_structure": "a guess, made by putting other elements into another crystal's structure, and relaxing or resizing it with learned potentials"}, "ground_state": {"method": "r²SCAN", "program": "dft", "energy_above_hull_meV_per_atom": 0}, "notes_on_the_results": {"notes": ["By their coarse meshes of k-points, the list's energies can be several meV off.", "The polarisation is averaged over about 0.1 eV, and is negative since it favours the minority spin.", "DFT often gives a metal weak moments that the real one lacks, so this one's may not be real.", "This is the lowest state found from 21 collinear starts. The list's distances and energies, per Co, are from rougher runs with fewer k-points, on the structure relaxed from parallel spins. With the two compared states relaxed and with the full k-points, the best other state lies 4.1 meV per Co higher. The list leaves out further states, from +10.1 up."]}}